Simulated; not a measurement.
{"reaction": "Ru(dmbd)(CO)2 + Si2H6 → Ru(SiH3)2(dmbd)(CO)2", "what": "Oxidative addition in the gas: the metal inserts into the Si–SiH3 bond of Si2H6.", "abbreviations": {"dmbd": "2,3-dimethylbutadiene, C6H10"}, "about": "One reaction of two uncharged molecules in the gas. The first is a precursor for atomic layer or chemical vapour deposition, a fragment of one or the product of its earlier exchanges, and the other a co-reactant, etchant, by-product or radical that it may meet. Such reactions run where doses overlap, and are only analogues of those on a surface. The reaction was listed by rule, so the same pair may react faster in another way, and its molecules may never have been made. Each is taken as a monomer, though some, such as BH3 and many of Al's, dimerise. Formulas show which atoms are joined, and no multiple bonds.", "method": {"program": "PySCF 2.15.1, in Gaussian basis sets with density fitting. Elements beyond Kr have scalar-relativistic core potentials, and lighter ones no relativity.", "search": "The learned potential OrbMol-v2 searched each molecule's shapes, conformers and spins. It sought the path from random guesses with the bonds half made, and by drawing the free molecules together, and followed each saddle down on both sides. Isomers of one complex are taken to interconvert freely.", "structures": "The lowest few forms of each molecule and the lowest path's saddles were relaxed in ωB97X-D3(BJ), in def2-TZVP with def2-SVP on C and H. So were that path's intermediates, and the reactants' complex and the deepest one where the potential binds them by over 34 kJ/mol, in one whole spin. That functional also gave the harmonic vibrations (by finite differences), the dipoles, the Mayer bond orders and the Hirshfeld charges, whose free atoms are spherical, spin-restricted Hartree–Fock ones.", "energies": "Single points on those structures in def2-TZVPD, with no counterpoise correction. ωB97M-V is the main method, and each molecule has the spin that is lowest in it. Open shells are unrestricted, and so is a singlet saddle, pair's complex or molecule with a partly filled d shell, where ωB97X-D3(BJ) finds that lower. Those states were tested for stability only in that functional, from which the others start. The d⁰ molecules of Cr, Ru and Os were tested too, unless a doubt says otherwise, but are taken as open shells only where all four functionals prefer that by 8 kJ/mol or more, since exact exchange favours it. Other singlet molecules are restricted and untested. r²SCAN has no exact exchange, and usually puts barriers too low. Spin–orbit coupling is left out, but for the levels of free O, OH and halogen atoms, which are from separate first-order PBE0 runs in our DFT code.", "thermal_terms": "Ideal gases at 1 bar, of rigid rotors with unscaled harmonic vibrations, each in one conformer. The entropy of modes under about 100 cm⁻¹ is damped by Grimme's formula. All the methods share these terms.", "rates": "Transition-state theory from the free reactants over each saddle, with Eckart's tunnelling. That is in series with their meeting, as hard spheres 5 Å across, and with the products' parting, by detailed balance with such a meeting (or for a single product, with its falling apart at kT/h). They're forward rates, in the limit of high pressure, with any complex in a steady state. An error of 10 kJ/mol changes one eightfold at 300 °C. The shared entropies' error can be tenfold too, and isn't in the spread."}, "known_errors": ["Against measurements on small molecules, ωB97M-V missed three of our five marks. Its reaction enthalpies are off by 7 kJ/mol on average (8%) in 27 cases with no transition metal, which passed, and by 20 (24%) in 14 with one, which missed. Its 16 rates of abstraction are off threefold on average, which passed. Its 12 other rates are off twentyfold, and their changes between like cases by 106%, which missed. The worst are its only two of transition metals: Ti(NMe2)4 with NH3 is ten million times too slow, for no known reason, and Fe(CO)4 with H2, which changes spin, 20,000 times too fast. Its 20 activation energies are off by 7 kJ/mol (42%), which missed. In that order CCSD(T), which lacks that Ti case, is off by 6%, 16%, elevenfold, eightfold and 21%. Four more cases have no calculated rate. Nearly all the rates are of silanes and germanes, and none is of Mo, W, Ru, Rh or Ir, nor of an exchange between centres, a silylation, an addition to an oxo or a transfer of O.", "In 47 random cases with a rate, most of them small, a separate search from other random starts gave one over ten times higher in 1 (2%), by 300,000 times, and over ten times lower in 2.", "DFT refines only the potential's lowest saddle for a stage, unless that fails. "], "molecules": {"Ru(dmbd)(CO)2": {"spin": "singlet", "charges_e": ["Ru +0.30"], "dipole_D": 3.22, "symmetry_number": 1}, "Si2H6": {"spin": "singlet", "reacting_bonds": ["Si–Si 2.33 Å, order 0.95"], "charges_e": ["Si +0.20"], "dipole_D": 0.0, "symmetry_number": 6}, "Ru(SiH3)2(dmbd)(CO)2": {"spin": "singlet", "reacting_bonds": ["Ru–Si 2.43 Å, order 0.68", "Ru–Si 2.42 Å, order 0.70"], "charges_e": ["Ru +0.24"], "dipole_D": 4.96, "symmetry_number": 1}}, "the_parted_bond_in_the_product": "Si–Si 2.80 Å, order 0.29", "reaction_enthalpy_at_298_K_kJ_mol": {"ωB97M-V": -153.9, "PW6B95-D3(BJ)": -139.0, "PBE0-D3(BJ)": -145.0, "r²SCAN-D4": -133.6, "range": "20.3 kJ/mol, 14% of their mean size", "signs": "agree"}, "of_which_zero_point_kJ_mol": 15.4, "reaction_entropy_at_298_K_J_mol_K": -197.2, "ωB97M-V_reaction_free_energy_at_1_bar_kJ_mol": {"100 °C": -80.3, "200 °C": -60.6, "300 °C": -41.2, "400 °C": -21.9}, "paths": [{"whole_spin": "singlet", "tries": 168, "path": "The lowest that one search found. A lower one may exist.", "another_search": "Those tries were in two searches, of which the other gave a path that DFT didn't confirm whole.", "stages": [{"imaginary_mode_cm-1": "344i", "enthalpy_over_the_free_reactants_at_298_K_kJ_mol": {"ωB97M-V": -26.2, "PW6B95-D3(BJ)": -29.8, "PBE0-D3(BJ)": -32.3, "r²SCAN-D4": -29.0, "range": "6.1 kJ/mol, 21% of their mean size", "signs": "agree"}, "of_which_zero_point_kJ_mol": 7.0, "entropy_at_298_K_J_mol_K": -185.7, "parting": ["Si–Si 2.35 Å, order 0.86"], "forming": ["Ru–Si 3.02 Å, order 0.17", "Ru–Si 2.79 Å, order 0.25"], "charge_on_the_first_reactants_atoms_e": 0.07, "structure_Å": "Ru 0.00 0.00 0.00; C 1.29 1.08 -1.24; H 2.33 1.22 -0.93; H 0.82 2.02 -1.57; C 1.00 -0.15 -1.96; C 2.08 -1.10 -2.39; H 3.00 -0.92 -1.80; H 1.80 -2.16 -2.26; H 2.34 -0.95 -3.45; C -0.39 -0.38 -2.18; C -1.32 0.57 -1.64; H -2.38 0.27 -1.67; H -1.17 1.64 -1.81; C -0.89 -1.65 -2.83; H -0.22 -2.51 -2.69; H -1.00 -1.47 -3.91; H -1.89 -1.91 -2.44; C 1.44 -0.47 1.14; O 2.34 -0.72 1.81; C -0.57 1.47 1.02; O -0.82 2.48 1.50; Si -2.32 -0.77 1.78; H -3.13 0.21 1.02; H -1.63 -0.17 2.95; H -3.31 -1.74 2.36; Si -1.16 -2.46 0.63; H -0.68 -3.33 1.74; H -0.01 -2.29 -0.30; H -2.24 -3.13 -0.14"}], "lowest_complexes_found": [{"what": "the reactants' complex", "enthalpy_over_the_free_reactants_at_298_K_kJ_mol": {"ωB97M-V": -114.5, "PW6B95-D3(BJ)": -105.8, "PBE0-D3(BJ)": -117.0, "r²SCAN-D4": -109.0, "range": "11.2 kJ/mol, 10% of their mean size", "signs": "agree"}, "entropy_at_298_K_J_mol_K": -183.9, "parting": ["Si–Si 2.34 Å, order 0.93"], "forming": ["Ru–Si 3.98 Å, order 0.00", "Ru–Si 2.43 Å, order 0.68"], "other_bonds_between_the_two": ["Ru–H 1.64 Å, order 0.54"], "charge_on_the_first_reactants_atoms_e": 0.19}]}], "rates": {"caution": "Some of these results are doubtful; see the notes after them.", "°C": [100, 200, 300, 400], "log10_rate_constant_cm3_per_molecule_and_s": {"ωB97M-V": [-12.5, -13.1, -13.5, -13.7], "PW6B95-D3(BJ)": [-12.0, -12.7, -13.2, -13.4], "PBE0-D3(BJ)": [-11.6, -12.4, -12.9, -13.2], "r²SCAN-D4": [-12.1, -12.8, -13.2, -13.5], "range": [0.9, 0.7, 0.6, 0.5]}, "ωB97M-V_log10_chance_per_collision": [-3.0, -3.7, -4.1, -4.3], "ωB97M-V_limited_at_300_°C_by": "a saddle", "ωB97M-V_tunnelling_factor_at_the_highest_saddle": [1.0, 1.0, 1.0, 1.0], "notes_on_the_results": {"caution": ["The other search's path has no rate, and may lie lower, so the real rate may be far higher than the one given."]}}, "doubts": ["A single product has to lose its energy in collisions, so at a reactor's low pressure the rate can be far lower, or the product may fall apart in another way.", "Some of these results are doubtful; see the notes after them."], "notes_on_the_results": {"doubts": ["Its highest saddle lies below the free reactants in electronic energy, where transition-state theory overstates the rate. No barrier was sought on the way into the complex before it.", "The other search's path has no rate, and may lie lower, so the real rate may be far higher than the one given.", "In the product the parted bond is only 0.47 Å longer than it was, so some of it remains, as a bridge or as in a σ complex."]}, "run_times": ["search over shapes, conformers and spins, with the learned potential OrbMol-v2, 2 runs (8 to 21 atoms): 16 to 119 s each on 4 vCPUs (AMD EPYC, Intel Xeon).", "ωB97X-D3(BJ) relaxations and vibrations, and single points in four functionals, in PySCF (21 atoms): 2,797 s on 8 vCPUs (AMD EPYC).", "ωB97X-D3(BJ) relaxations and vibrations, and single points in four functionals, in PySCF (8 atoms): 60 s on 4 vCPUs (AMD EPYC).", "search over shapes, conformers and spins, with the learned potential OrbMol-v2 (29 atoms): 200 s on 16 vCPUs (AMD EPYC).", "ωB97X-D3(BJ) relaxations and vibrations, and single points in four functionals, in PySCF (29 atoms): 6,120 s on 16 vCPUs (AMD EPYC).", "search for a reaction's path, with the learned potential OrbMol-v2, 2 runs (29 atoms): 754 to 1,509 s each on 16 vCPUs (Intel Xeon).", "ωB97X-D3(BJ) saddle search and vibrations, and single points in four functionals, in PySCF (29 atoms): 4,333 s on 16 vCPUs (AMD EPYC).", "ωB97X-D3(BJ) relaxation of a complex, its vibrations, and single points in four functionals, in PySCF, 2 runs (29 atoms): 5,769 to 7,222 s each on 16 vCPUs (AMD EPYC).", "ωB97X-D3(BJ) single points along a path, and a saddle search from its top, in PySCF (29 atoms): 7,423 s on 16 vCPUs (Intel Xeon)."]}